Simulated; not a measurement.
{"material": "Fm-3m ZrO₂(110) on P-3m1 SrMg₂As₂(10-11)", "family": "junctions of semiconductors and insulators", "design": {"substrate": "SrMg2As2", "film": "ZrO2 Fm-3m", "fit": 1}, "method": "One abrupt interface between two stoichiometric slabs in vacuum, at 0 K, with the film strained to the substrate. Indices are on the axes of each space group's standard setting. Each crystal was relaxed beforehand in r²SCAN+rVV10 in VASP. The learned potential PET-MAD ranked its faces and endings, and with D3 chose the arrangement, and but for magnetic metals and some other magnets set the film's thinning and inner displacements and each slab's far face, which DFT holds as they are. r²SCAN+rVV10 in our DFT code (PAW, 480 eV, dipole correction) relaxed up to 6 Å on each side of the interface, and the same atoms of each slab alone, for up to three pairs of endings. The values are those of the pair with the highest work of separation less the cost of its two cuts, which is the potential's less what the bare slabs gain in DFT. Band edges are those of the unstrained bulk crystals in HSE06, plus any spin–orbit shift from r²SCAN in VASP, lined up by the atoms' potentials in each slab's middle, and followed to the interface along any field there.", "check_against_measurements": {"summary": "The valence offsets were compared with published measurements on 103 pairs, whatever face was measured, and the conduction offsets on 40, many of them derived from measured gaps. They were 0.91 and 0.93 eV off (root mean square). Half of the valence offsets were within 0.38 eV, but 19 missed by over 1 eV, and the worst by 3.9 eV. Sorted afterwards, those with a face that is said to be made neutral by a partly filled plane, or with a warning of a field, did no better than predicting no change, and those with a gap of over 6 eV were about 1.2 eV off. The work and the dipole are unchecked. About a fifth of the library was added after this comparison: most of its magnets, ordered alloys and semimetals, every crystal of over 24 atoms, and those with Pr, Nd or a noble gas.", "properties": {"valence offset": {"bar": "missed, with a mean error in a change of 0.92 eV, against a bar of 0.35 and 1.76 for predicting no change", "least_change_taken_as_resolved": "0.95 eV"}, "conduction offset": {"bar": "missed, with a mean error in a change of 0.70 eV, against a bar of 0.35 and 1.42 for predicting no change", "least_change_taken_as_resolved": "0.95 eV"}}}, "known_limit": "Our DFT code often warns that a k-mesh, which is shifted off Γ, lacks the crystal's symmetry. For 107 bulk crystals with that warning, the HSE06 gaps were within 0.1 eV of VASP's. Its effect on the slabs is untested.", "warnings": ["Nothing tests how far the two crystals would react in time, or whether this interface could be grown. Other faces, endings or oxygen contents can give very different values."], "substrate": {"formula": "SrMg2As2", "space_group": "P-3m1", "lattice_lengths_A": [4.402, 4.402, 7.389], "face": "(10-11)", "cells_in_the_ending": 1, "outer_planes_before_relaxing": "Mg, SrAs at 0.9 Å, As at 1.2 Å, Mg at 2.0 Å", "on_the_relaxed_bare_face": "each element's outermost atom lies at a depth of 0.0 Å for Mg, 0.4 Å for As and 0.7 Å for Sr", "hse06_gap_eV": 1.86, "r2scan_rvv10_gap_without_spin_orbit_coupling_eV": 1.7, "spin_orbit_coupling_included": true, "bare_ionisation_energy_eV": 4.02, "bare_electron_affinity_eV": 2.16}, "film": {"formula": "ZrO2", "space_group": "Fm-3m", "lattice_lengths_A": [5.081, 5.081, 5.081], "face": "(110)", "cells_in_the_ending": 1, "outer_planes_before_relaxing": "ZrO₂, ZrO₂ at 1.8 Å", "on_the_relaxed_bare_face": "each element's outermost atom lies at a depth of 0.0 Å for O and 0.4 Å for Zr", "note": "The lattice lengths are the unstrained crystal's, and the bare levels the strained film's.", "hse06_gap_eV": 5.0, "r2scan_rvv10_gap_without_spin_orbit_coupling_eV": 3.89, "spin_orbit_coupling_included": true, "bare_ionisation_energy_eV": 7.35, "bare_electron_affinity_eV": 2.36}, "fit": "4 cells of ZrO₂(110) on 2 of SrMg₂As₂(10-11), with [1-11] along [2-1-1-3], in 73.2 Å² and 192 atoms; the film is strained by +4.7% and −4.2% in the plane and +0.6% along its normal", "values": {"valence_offset_eV": -3.6, "conduction_offset_eV": -0.46, "work_of_separation_J_per_m2": 0.95, "shortest_distance_across_A": 1.95, "interface_dipole_eV": -0.26, "alignment": "staggered (type II), with the lower conduction edge in ZrO₂ and the higher valence edge in SrMg₂As₂"}, "standard_errors": {}, "definitions": {"valence_offset_eV": "The film's valence edge less the substrate's.", "conduction_offset_eV": "The film's conduction edge less the substrate's.", "work_of_separation_J_per_m2": "The energy to part the interface into two relaxed slabs, with the film still strained.", "shortest_distance_across_A": "The shortest distance between an atom of the substrate and one of the film.", "interface_dipole_eV": "How far joining raises the film's levels against the substrate's, from where a common vacuum level puts them."}, "search": ["the learned potential PET-MAD, with D3's dispersion, relaxed 32 placings, and has a work of separation of 1.07 J/m² for this one", "SrMg₂As₂ ends, before relaxing and in one cell of its face, in Mg, SrAs at 0.9 Å, As at 1.2 Å, Mg at 2.0 Å", "ZrO₂ ends, before relaxing and in one cell of its face, in ZrO₂, ZrO₂ at 1.8 Å"], "other_endings": [], "bonding": "shortest distance across 1.95 Å (O–Mg, the film's atom first); contacts within 1.17 times their covalent radii and 0.7 Å of both atoms' shortest: O–Mg 4.1 per nm² at 1.95–2.04 Å, Zr–As 4.1 per nm² at 2.94–3.40 Å, O–Sr 2.7 per nm² at 2.96–2.98 Å, Zr–Sr 2.7 per nm² at 3.54–3.55 Å", "structure": {"cell_A": [[2.201, 8.314, 0.0], [-8.804, 0.0, 0.0], [0.0, 0.0, 53.76]], "symbols": "Mg As Sr As Mg Mg As Sr As Mg Mg As Sr As Mg Mg As Sr As Mg Mg As Sr As Mg Mg As Sr As Mg Mg As Sr As Mg Mg As Sr As Mg Mg As Sr As Mg Mg As Sr As Mg Mg As Sr As Mg Mg As Sr As Mg Zr O O Zr O O Zr O O Zr O O Zr O O Zr O O Zr O O Zr O O Zr O O Zr O O Zr O O Zr O O Zr O O Zr O O Zr O O Zr O O Zr O O Zr O O Zr O O Zr O O Zr O O Zr O O Zr O O Zr O O Zr O O Zr O O Zr O O Zr O O Zr O O Zr O O Zr O O Zr O O Zr O O Zr O O Zr O O Zr O O Zr O O Zr O O Zr O O Zr O O Zr O O Zr O O Zr O O Zr O O", "substrate_atoms": 60, "positions_from_the_learned_potential_A": [[-2.2, 4.29, 7.38], [-4.4, 5.59, 7.79], [-2.2, 7.93, 8.05], [-2.2, 1.86, 8.29], [-4.4, 3.1, 9.13], [-4.4, 6.01, 10.43], [-2.2, 7.33, 11.18], [-2.2, 1.33, 11.45], [-4.4, 3.62, 11.72], [-2.2, 4.93, 12.44], [-2.2, 7.78, 13.83], [-2.2, 0.76, 14.59], [-4.4, 3.07, 14.83], [-2.2, 5.38, 15.07], [-4.4, 6.68, 15.83], [-2.2, 1.21, 17.22], [-4.4, 2.51, 17.98], [-2.2, 4.82, 18.22], [-4.4, 7.12, 18.46], [-4.4, 0.11, 19.22], [-4.4, 2.96, 20.61], [-2.21, 4.3, 21.35], [-4.39, 6.6, 21.59], [-4.36, 0.54, 21.84], [-2.21, 1.92, 22.63], [-2.31, 4.71, 24.07], [-4.5, 6.23, 24.66], [-2.15, 8.12, 25.17], [-2.22, 2.38, 25.22], [-5.18, 4.41, 26.31], [-6.6, 4.29, 7.38], [-0.0, 5.59, 7.79], [-6.6, 7.93, 8.05], [-6.6, 1.86, 8.29], [-0.0, 3.1, 9.13], [-0.0, 6.01, 10.43], [-6.6, 7.33, 11.18], [-6.6, 1.33, 11.45], [-0.0, 3.62, 11.72], [-6.6, 4.93, 12.44], [-6.6, 7.78, 13.83], [-6.6, 0.76, 14.59], [-0.0, 3.07, 14.83], [-6.6, 5.38, 15.07], [0.0, 6.68, 15.83], [-6.6, 1.21, 17.22], [0.0, 2.51, 17.98], [-6.6, 4.82, 18.22], [-0.0, 7.12, 18.46], [0.0, 0.11, 19.22], [-0.0, 2.96, 20.61], [-6.6, 4.26, 21.26], [-0.01, 6.55, 21.66], [-0.02, 0.58, 21.84], [-6.55, 1.81, 22.61], [-6.54, 4.71, 23.81], [0.07, 5.84, 24.85], [1.98, 8.27, 24.96], [-6.33, 2.31, 25.14], [0.16, 3.28, 25.71], [-2.34, 3.62, 45.98], [-4.44, 3.51, 46.38], [-6.2, 5.69, 46.3], [-5.33, 4.63, 44.76], [-4.84, 6.79, 44.38], [-3.24, 4.74, 44.51], [-1.88, 3.02, 42.35], [-3.91, 2.84, 42.45], [-5.57, 4.93, 42.58], [-4.92, 4.11, 40.67], [-4.37, 6.21, 40.67], [-2.72, 4.1, 40.67], [-1.9, 3.07, 38.86], [-4.1, 3.09, 38.86], [-5.74, 5.14, 38.86], [-4.92, 4.11, 37.05], [-4.37, 6.21, 37.06], [-2.72, 4.1, 37.05], [-1.9, 3.07, 35.25], [-4.1, 3.09, 35.25], [-5.74, 5.14, 35.25], [-4.92, 4.11, 33.44], [-4.37, 6.21, 33.44], [-2.72, 4.1, 33.44], [-1.88, 3.05, 31.74], [-3.91, 2.85, 31.6], [-5.58, 4.93, 31.54], [-5.23, 4.53, 29.52], [-4.74, 6.71, 29.74], [-3.18, 4.65, 29.58], [-2.25, 3.47, 28.0], [-4.36, 3.42, 27.77], [-6.04, 5.47, 27.8], [0.41, 5.7, 45.98], [-1.68, 5.59, 46.38], [-3.45, 7.77, 46.3], [-2.58, 6.71, 44.76], [-4.29, 0.55, 44.38], [-0.48, 6.82, 44.51], [0.87, 5.1, 42.35], [-1.16, 4.92, 42.45], [-2.82, 7.01, 42.58], [-2.17, 6.19, 40.67], [-1.62, 8.29, 40.67], [0.03, 6.17, 40.67], [0.86, 5.15, 38.86], [-1.35, 5.17, 38.86], [-2.99, 7.21, 38.86], [-2.17, 6.19, 37.05], [-1.62, 8.29, 37.06], [0.03, 6.17, 37.05], [0.86, 5.15, 35.25], [-1.35, 5.17, 35.25], [-2.99, 7.21, 35.25], [-2.17, 6.19, 33.44], [-1.62, 8.29, 33.44], [0.03, 6.17, 33.44], [0.87, 5.1, 31.73], [-1.15, 4.93, 31.59], [-2.82, 6.97, 31.55], [-2.48, 6.59, 29.39], [-4.33, 0.43, 29.79], [-0.39, 6.79, 29.47], [0.48, 5.66, 27.95], [-1.61, 5.44, 27.76], [-3.26, 7.7, 27.75], [-5.1, 1.54, 45.98], [-7.19, 1.43, 46.38], [-0.14, 3.62, 46.3], [-8.08, 2.55, 44.76], [1.21, 4.71, 44.38], [-5.99, 2.66, 44.51], [-4.63, 0.94, 42.35], [-6.66, 0.76, 42.45], [0.48, 2.85, 42.58], [-7.67, 2.04, 40.67], [-7.13, 4.13, 40.67], [-5.47, 2.02, 40.67], [-4.65, 1.0, 38.86], [-6.85, 1.01, 38.86], [0.31, 3.06, 38.86], [-7.67, 2.04, 37.05], [-7.13, 4.13, 37.06], [-5.47, 2.02, 37.05], [-4.65, 1.0, 35.25], [-6.85, 1.01, 35.25], [0.31, 3.06, 35.25], [-7.67, 2.04, 33.44], [-7.13, 4.13, 33.44], [-5.47, 2.02, 33.44], [-4.64, 0.94, 31.77], [-6.67, 0.77, 31.64], [0.48, 2.85, 31.53], [-8.03, 2.48, 29.43], [1.22, 4.67, 29.68], [-5.93, 2.61, 29.65], [-5.06, 1.46, 28.18], [-7.16, 1.28, 27.89], [0.03, 3.5, 27.7], [-5.65, 7.78, 45.98], [1.07, 7.66, 46.38], [-2.9, 1.54, 46.3], [-2.02, 0.47, 44.76], [-1.54, 2.63, 44.38], [0.07, 0.58, 44.51], [-5.19, 7.18, 42.35], [1.6, 7.0, 42.45], [-2.27, 0.77, 42.58], [0.58, 8.27, 40.67], [-1.07, 2.05, 40.67], [-6.02, 8.25, 40.67], [-5.2, 7.23, 38.86], [1.4, 7.25, 38.86], [-2.44, 0.98, 38.86], [0.58, 8.27, 37.05], [-1.07, 2.05, 37.06], [-6.02, 8.25, 37.05], [-5.2, 7.23, 35.25], [1.4, 7.25, 35.25], [-2.44, 0.98, 35.25], [0.58, 8.27, 33.44], [-1.07, 2.05, 33.44], [-6.02, 8.25, 33.44], [-5.18, 7.2, 31.77], [1.59, 7.0, 31.62], [-2.27, 0.79, 31.51], [-1.94, 0.39, 29.47], [-1.43, 2.61, 29.68], [0.11, 0.47, 29.66], [-5.52, 7.67, 28.15], [1.3, 7.6, 27.59], [-2.91, 1.35, 27.96]], "relaxed_positions_A": [[-2.2, 4.29, 7.38], [-4.4, 5.59, 7.79], [-2.2, 7.93, 8.05], [-2.2, 1.86, 8.29], [-4.4, 3.1, 9.13], [-4.4, 6.01, 10.43], [-2.2, 7.33, 11.18], [-2.2, 1.33, 11.45], [-4.4, 3.62, 11.72], [-2.2, 4.93, 12.44], [-2.2, 7.78, 13.83], [-2.2, 0.76, 14.59], [-4.4, 3.07, 14.83], [-2.2, 5.38, 15.07], [-4.4, 6.68, 15.83], [-2.2, 1.21, 17.22], [-4.4, 2.51, 17.98], [-2.2, 4.82, 18.22], [-4.4, 7.12, 18.46], [-4.4, 0.11, 19.22], [-4.4, 2.96, 20.61], [-2.21, 4.3, 21.39], [-4.39, 6.6, 21.59], [-4.35, 0.54, 21.86], [-2.21, 1.94, 22.64], [-2.31, 4.73, 24.11], [-4.49, 6.23, 24.71], [-2.14, 8.18, 25.09], [-2.21, 2.39, 25.25], [-5.17, 4.38, 26.32], [-6.6, 4.29, 7.38], [-0.0, 5.59, 7.79], [-6.6, 7.93, 8.05], [-6.6, 1.86, 8.29], [-0.0, 3.1, 9.13], [-0.0, 6.01, 10.43], [-6.6, 7.33, 11.18], [-6.6, 1.33, 11.45], [-0.0, 3.62, 11.72], [-6.6, 4.93, 12.44], [-6.6, 7.78, 13.83], [-6.6, 0.76, 14.59], [0.0, 3.07, 14.83], [-6.6, 5.38, 15.07], [0.0, 6.68, 15.83], [-6.6, 1.21, 17.22], [0.0, 2.51, 17.98], [-6.6, 4.82, 18.22], [0.0, 7.12, 18.46], [0.0, 0.11, 19.22], [0.0, 2.96, 20.61], [-6.6, 4.25, 21.29], [-0.01, 6.55, 21.63], [-0.01, 0.58, 21.86], [-6.55, 1.82, 22.6], [-6.54, 4.73, 23.83], [0.08, 5.86, 24.93], [2.02, 8.31, 24.92], [-6.34, 2.3, 25.16], [0.17, 3.29, 25.73], [-2.4, 3.65, 46.0], [-4.5, 3.54, 46.4], [-6.26, 5.72, 46.32], [-5.39, 4.66, 44.78], [-4.9, 6.82, 44.4], [-3.29, 4.77, 44.53], [-1.94, 3.05, 42.37], [-3.97, 2.87, 42.47], [-5.63, 4.96, 42.6], [-4.98, 4.14, 40.69], [-4.43, 6.24, 40.69], [-2.78, 4.12, 40.69], [-1.96, 3.1, 38.88], [-4.16, 3.12, 38.88], [-5.8, 5.16, 38.88], [-4.98, 4.14, 37.07], [-4.43, 6.24, 37.07], [-2.78, 4.12, 37.07], [-1.96, 3.1, 35.27], [-4.16, 3.12, 35.27], [-5.8, 5.16, 35.27], [-4.98, 4.14, 33.46], [-4.43, 6.24, 33.46], [-2.78, 4.12, 33.46], [-1.93, 3.05, 31.72], [-3.94, 2.84, 31.64], [-5.61, 4.92, 31.57], [-5.24, 4.5, 29.54], [-4.76, 6.67, 29.77], [-3.18, 4.6, 29.64], [-2.26, 3.43, 28.0], [-4.38, 3.4, 27.8], [-6.04, 5.45, 27.82], [0.35, 5.73, 46.0], [-1.74, 5.61, 46.4], [-3.51, 7.8, 46.32], [-2.64, 6.73, 44.78], [-4.35, 0.58, 44.4], [-0.54, 6.85, 44.53], [0.81, 5.13, 42.37], [-1.22, 4.95, 42.47], [-2.88, 7.04, 42.6], [-2.23, 6.22, 40.69], [-1.68, 8.32, 40.69], [-0.03, 6.2, 40.69], [0.8, 5.18, 38.88], [-1.41, 5.2, 38.88], [-3.05, 7.24, 38.88], [-2.23, 6.22, 37.07], [-1.68, 8.32, 37.07], [-0.03, 6.2, 37.07], [0.8, 5.18, 35.27], [-1.41, 5.2, 35.27], [-3.05, 7.24, 35.27], [-2.23, 6.22, 33.46], [-1.68, 8.32, 33.46], [-0.03, 6.2, 33.46], [0.83, 5.1, 31.72], [-1.19, 4.93, 31.62], [-2.85, 6.96, 31.58], [-2.49, 6.55, 29.42], [-4.32, 0.39, 29.81], [-0.4, 6.74, 29.54], [0.45, 5.64, 27.97], [-1.64, 5.41, 27.81], [-3.28, 7.66, 27.8], [-5.16, 1.57, 46.0], [-7.25, 1.46, 46.4], [-0.2, 3.64, 46.32], [-8.14, 2.58, 44.78], [1.15, 4.74, 44.4], [-6.05, 2.69, 44.53], [-4.69, 0.97, 42.37], [-6.72, 0.79, 42.47], [0.42, 2.88, 42.6], [-7.73, 2.06, 40.69], [-7.19, 4.16, 40.69], [-5.53, 2.05, 40.69], [-4.71, 1.02, 38.88], [-6.91, 1.04, 38.88], [0.25, 3.09, 38.88], [-7.73, 2.06, 37.07], [-7.19, 4.16, 37.07], [-5.53, 2.05, 37.07], [-4.71, 1.02, 35.27], [-6.91, 1.04, 35.27], [0.25, 3.09, 35.27], [-7.73, 2.06, 33.46], [-7.19, 4.16, 33.46], [-5.53, 2.05, 33.46], [-4.68, 0.94, 31.76], [-6.69, 0.76, 31.68], [0.46, 2.84, 31.56], [-8.04, 2.45, 29.44], [1.22, 4.63, 29.7], [-5.93, 2.56, 29.7], [-5.07, 1.42, 28.19], [-7.17, 1.26, 27.93], [0.02, 3.47, 27.73], [-5.71, 7.81, 46.0], [1.01, 7.69, 46.4], [-2.96, 1.57, 46.32], [-2.08, 0.5, 44.78], [-1.6, 2.66, 44.4], [0.01, 0.61, 44.53], [-5.24, 7.21, 42.37], [1.54, 7.03, 42.47], [-2.33, 0.8, 42.6], [0.52, 8.3, 40.69], [-1.13, 2.08, 40.69], [-6.08, 8.28, 40.69], [-5.26, 7.26, 38.88], [1.34, 7.28, 38.88], [-2.5, 1.01, 38.88], [0.52, 8.3, 37.07], [-1.13, 2.08, 37.07], [-6.08, 8.28, 37.07], [-5.26, 7.26, 35.27], [1.34, 7.28, 35.27], [-2.5, 1.01, 35.27], [0.52, 8.3, 33.46], [-1.13, 2.08, 33.46], [-6.08, 8.28, 33.46], [-5.23, 7.21, 31.76], [1.55, 6.99, 31.65], [-2.29, 0.78, 31.55], [-1.94, 0.35, 29.48], [-1.43, 2.56, 29.69], [0.13, 0.43, 29.73], [-5.52, 7.63, 28.18], [1.27, 7.59, 27.69], [-2.91, 1.32, 28.0]], "largest_force_eV_per_A": 0.075}, "run_times": ["structure search with the learned potential PET-MAD and D3 (192 atoms): 429 s on 16 vCPUs (AMD EPYC).", "r²SCAN+rVV10 potentials and edges of a bulk crystal in our DFT code, 2 runs (3 to 5 atoms): 3 to 5 s each on 16 vCPUs (AMD EPYC).", "HSE06 band edges of a bulk crystal in our DFT code, 2 runs (3 to 5 atoms): 7 to 12 s each on 16 vCPUs (AMD EPYC, Intel Xeon).", "r²SCAN+rVV10 relaxation of a slab in our DFT code, 3 runs (60 to 192 atoms): 20 to 577 s each on 16 vCPUs (AMD EPYC, Intel Xeon).", "r²SCAN+rVV10 single point of a slab in our DFT code, 3 runs (60 to 192 atoms): 67 to 416 s each on 16 vCPUs (AMD EPYC)."]}